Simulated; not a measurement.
{"reaction": "In(CH3)3 + SnCl4 → In(CH3)2Cl + Sn(CH3)Cl3", "what": "Exchange of ligands in the gas: CH3 on In changes places with Cl on the Sn of SnCl4.", "about": "One reaction of two uncharged molecules in the gas. The first is a precursor for atomic layer or chemical vapour deposition, a fragment of one or the product of its earlier exchanges, and the other a co-reactant, etchant, by-product or radical that it may meet. Such reactions run where doses overlap, and are only analogues of those on a surface. The reaction was listed by rule, so the same pair may react faster in another way, and its molecules may never have been made. Each is taken as a monomer, though some, such as BH3 and many of Al's, dimerise. Formulas show which atoms are joined, and no multiple bonds.", "method": {"program": "PySCF 2.15.1, in Gaussian basis sets with density fitting. Elements beyond Kr have scalar-relativistic core potentials, and lighter ones no relativity.", "search": "The learned potential OrbMol-v2 searched each molecule's shapes, conformers and spins. It sought the path from random guesses with the bonds half made, and by drawing the free molecules together, and followed each saddle down on both sides. Isomers of one complex are taken to interconvert freely.", "structures": "The lowest few forms of each molecule and the lowest path's saddles were relaxed in ωB97X-D3(BJ), in def2-TZVP with def2-SVP on C and H. So were that path's intermediates, and the reactants' complex and the deepest one where the potential binds them by over 34 kJ/mol, in one whole spin. That functional also gave the harmonic vibrations (by finite differences), the dipoles, the Mayer bond orders and the Hirshfeld charges, whose free atoms are spherical, spin-restricted Hartree–Fock ones.", "energies": "Single points on those structures in def2-TZVPD, with no counterpoise correction. ωB97M-V is the main method, and each molecule has the spin that is lowest in it. Open shells are unrestricted, and so is a singlet saddle, pair's complex or molecule with a partly filled d shell, where ωB97X-D3(BJ) finds that lower. Those states were tested for stability only in that functional, from which the others start. The d⁰ molecules of Cr, Ru and Os were tested too, unless a doubt says otherwise, but are taken as open shells only where all four functionals prefer that by 8 kJ/mol or more, since exact exchange favours it. Other singlet molecules are restricted and untested. r²SCAN has no exact exchange, and usually puts barriers too low. Spin–orbit coupling is left out, but for the levels of free O, OH and halogen atoms, which are from separate first-order PBE0 runs in our DFT code.", "CCSD(T)": "On restricted Hartree–Fock orbitals with a frozen core, in def2-TZVPP, plus MP2's change on going to def2-QZVPP. It isn't extrapolated to a complete basis. Transition metals' outer s and p shells, and the d shells of Ga to Br and In to I, are correlated in these valence bases with no counterpoise correction, which overbinds their saddles and complexes (by up to 26 kJ/mol, or 39%, in a few tests in MP2).", "thermal_terms": "Ideal gases at 1 bar, of rigid rotors with unscaled harmonic vibrations, each in one conformer. The entropy of modes under about 100 cm⁻¹ is damped by Grimme's formula. All the methods share these terms.", "rates": "Transition-state theory from the free reactants over each saddle, with Eckart's tunnelling. That is in series with their meeting, as hard spheres 5 Å across, and with the products' parting, by detailed balance with such a meeting (or for a single product, with its falling apart at kT/h). They're forward rates, in the limit of high pressure, with any complex in a steady state. An error of 10 kJ/mol changes one eightfold at 300 °C. The shared entropies' error can be tenfold too, and isn't in the spread."}, "known_errors": ["Against measurements on small molecules, ωB97M-V missed three of our five marks. Its reaction enthalpies are off by 7 kJ/mol on average (8%) in 27 cases with no transition metal, which passed, and by 20 (24%) in 14 with one, which missed. Its 16 rates of abstraction are off threefold on average, which passed. Its 12 other rates are off twentyfold, and their changes between like cases by 106%, which missed. The worst are its only two of transition metals: Ti(NMe2)4 with NH3 is ten million times too slow, for no known reason, and Fe(CO)4 with H2, which changes spin, 20,000 times too fast. Its 20 activation energies are off by 7 kJ/mol (42%), which missed. In that order CCSD(T), which lacks that Ti case, is off by 6%, 16%, elevenfold, eightfold and 21%. Four more cases have no calculated rate. Nearly all the rates are of silanes and germanes, and none is of Mo, W, Ru, Rh or Ir, nor of an exchange between centres, a silylation, an addition to an oxo or a transfer of O.", "In 47 random cases with a rate, most of them small, a separate search from other random starts gave one over ten times higher in 1 (2%), by 300,000 times, and over ten times lower in 2.", "DFT refines only the potential's lowest saddle for a stage, unless that fails. "], "molecules": {"In(CH3)3": {"spin": "singlet", "reacting_bonds": ["In–C 2.15 Å, order 1.03"], "charges_e": ["In +0.60"], "dipole_D": 0.01, "symmetry_number": 6}, "SnCl4": {"spin": "singlet", "reacting_bonds": ["Sn–Cl 2.28 Å, order 1.04"], "charges_e": ["Sn +0.56"], "dipole_D": 0.02, "symmetry_number": 12}, "In(CH3)2Cl": {"spin": "singlet", "reacting_bonds": ["In–Cl 2.36 Å, order 0.92"], "charges_e": ["In +0.62"], "dipole_D": 3.84, "symmetry_number": 2}, "Sn(CH3)Cl3": {"spin": "singlet", "reacting_bonds": ["Sn–C 2.10 Å, order 1.08"], "charges_e": ["Sn +0.56"], "dipole_D": 3.38, "symmetry_number": 3}}, "reaction_enthalpy_at_298_K_kJ_mol": {"ωB97M-V": -94.7, "PW6B95-D3(BJ)": -96.7, "PBE0-D3(BJ)": -97.0, "r²SCAN-D4": -98.6, "CCSD(T)": -94.8, "range": "3.9 kJ/mol, 4% of their mean size", "signs": "agree"}, "of_which_zero_point_kJ_mol": 5.0, "reaction_entropy_at_298_K_J_mol_K": 6.2, "ωB97M-V_reaction_free_energy_at_1_bar_kJ_mol": {"100 °C": -97.2, "200 °C": -97.9, "300 °C": -98.6, "400 °C": -99.2}, "paths": [{"whole_spin": "singlet", "tries": 128, "path": "The lowest found. A lower one may exist.", "stages": [{"saddle_between": "the reactants' complex and the products' complex, by descents in DFT", "imaginary_mode_cm-1": "98i", "enthalpy_over_the_free_reactants_at_298_K_kJ_mol": {"ωB97M-V": 5.9, "PW6B95-D3(BJ)": 4.2, "PBE0-D3(BJ)": 6.5, "r²SCAN-D4": 3.0, "range": "3.5 kJ/mol, of values near zero", "signs": "agree"}, "of_which_zero_point_kJ_mol": 6.4, "entropy_at_298_K_J_mol_K": -186.5, "parting": ["In–C 2.22 Å, order 0.77", "Sn–Cl 2.34 Å, order 0.84"], "forming": ["In–Cl 2.74 Å, order 0.24", "Sn–C 2.85 Å, order 0.29"], "charge_on_the_first_reactants_atoms_e": -0.04, "structure_Å": "In 0.00 0.00 0.00; C -1.88 -1.17 0.16; H -2.60 -1.28 0.98; H -2.39 -0.44 -0.51; H -1.83 -2.12 -0.40; C 0.35 1.65 1.31; H 0.82 1.30 2.25; H -0.59 2.15 1.57; H 1.02 2.38 0.84; C 0.82 -0.37 -1.94; H 0.76 -1.45 -2.18; H 0.26 0.18 -2.71; H 1.87 -0.06 -2.00; Sn -0.65 -2.16 2.54; Cl -1.90 -3.94 1.83; Cl 1.37 -1.93 1.39; Cl -1.65 -0.31 3.42; Cl 0.27 -3.05 4.46"}], "lowest_complexes_found": [{"what": "the products' complex", "enthalpy_over_the_free_reactants_at_298_K_kJ_mol": {"ωB97M-V": -145.4, "PW6B95-D3(BJ)": -145.7, "PBE0-D3(BJ)": -146.2, "r²SCAN-D4": -150.1, "range": "4.7 kJ/mol, 3% of their mean size", "signs": "agree"}, "entropy_at_298_K_J_mol_K": -164.0, "parting": ["In–C 4.32 Å, order 0.00", "Sn–Cl 2.80 Å, order 0.38"], "forming": ["In–Cl 2.47 Å, order 0.59", "Sn–C 2.10 Å, order 1.09"], "other_bonds_between_the_two": ["In–Cl 2.67 Å, order 0.35"], "charge_on_the_first_reactants_atoms_e": 0.24}]}], "rates": {"°C": [100, 200, 300, 400], "log10_rate_constant_cm3_per_molecule_and_s": {"ωB97M-V": [-17.0, -16.7, -16.4, -16.2], "PW6B95-D3(BJ)": [-16.8, -16.5, -16.2, -16.1], "PBE0-D3(BJ)": [-17.1, -16.7, -16.5, -16.2], "r²SCAN-D4": [-16.6, -16.3, -16.1, -16.0], "range": [0.5, 0.4, 0.4, 0.2]}, "ωB97M-V_log10_chance_per_collision": [-7.4, -7.1, -6.8, -6.7], "ωB97M-V_limited_at_300_°C_by": "a saddle", "ωB97M-V_tunnelling_factor_at_the_highest_saddle": [1.0, 1.0, 1.0, 1.0]}, "run_times": ["search over shapes, conformers and spins, with the learned potential OrbMol-v2, 4 runs (5 to 13 atoms): 13 to 24 s each on 4 vCPUs (AMD EPYC, Intel Xeon).", "ωB97X-D3(BJ) relaxations and vibrations, and single points in four functionals, in PySCF, 2 runs (10 to 13 atoms): 224 to 356 s each on 4 vCPUs (AMD EPYC).", "ωB97X-D3(BJ) relaxations and vibrations, and single points in four functionals, in PySCF, 2 runs (5 to 8 atoms): 148 to 289 s each on 8 vCPUs (Intel Xeon).", "search for a reaction's path, with the learned potential OrbMol-v2, 2 runs (18 atoms): 520 to 567 s each on 16 vCPUs (AMD EPYC, Intel Xeon).", "ωB97X-D3(BJ) saddle search and vibrations, and single points in four functionals, in PySCF (18 atoms): 3,611 s on 16 vCPUs (AMD EPYC).", "ωB97X-D3(BJ) relaxation of a complex, its vibrations, and single points in four functionals, in PySCF (18 atoms): 1,236 s on 16 vCPUs (AMD EPYC).", "CCSD(T) in a triple-zeta basis, and MP2 in that and a quadruple-zeta one, in PySCF, 4 runs (5 to 13 atoms): 290 to 520 s each on 8 vCPUs (AMD EPYC)."]}